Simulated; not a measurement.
{"material": "Pm-3m BaZrO₃(110) on Pnma GeS(001)", "family": "junctions of semiconductors and insulators", "design": {"substrate": "GeS", "film": "BaZrO3", "fit": 1}, "method": "One abrupt interface between two stoichiometric slabs in vacuum, at 0 K, with the film strained to the substrate. Indices are on the axes of each space group's standard setting. Each crystal was relaxed beforehand in r²SCAN+rVV10 in VASP. The learned potential PET-MAD ranked its faces and endings, and with D3 chose the arrangement, and but for magnetic metals and some other magnets set the film's thinning and inner displacements and each slab's far face, which DFT holds as they are. r²SCAN+rVV10 in our DFT code (PAW, 480 eV, dipole correction) relaxed up to 6 Å on each side of the interface, and the same atoms of each slab alone, for up to three pairs of endings. The values are those of the pair with the highest work of separation less the cost of its two cuts, which is the potential's less what the bare slabs gain in DFT. Band edges are those of the unstrained bulk crystals in HSE06, plus any spin–orbit shift from r²SCAN in VASP, lined up by the atoms' potentials in each slab's middle, and followed to the interface along any field there.", "check_against_measurements": {"summary": "The valence offsets were compared with published measurements on 103 pairs, whatever face was measured, and the conduction offsets on 40, many of them derived from measured gaps. They were 0.91 and 0.93 eV off (root mean square). Half of the valence offsets were within 0.38 eV, but 19 missed by over 1 eV, and the worst by 3.9 eV. Sorted afterwards, those with a face that is said to be made neutral by a partly filled plane, or with a warning of a field, did no better than predicting no change, and those with a gap of over 6 eV were about 1.2 eV off. The work and the dipole are unchecked. About a fifth of the library was added after this comparison: most of its magnets, ordered alloys and semimetals, every crystal of over 24 atoms, and those with Pr, Nd or a noble gas.", "properties": {"valence offset": {"bar": "missed, with a mean error in a change of 0.92 eV, against a bar of 0.35 and 1.76 for predicting no change", "least_change_taken_as_resolved": "0.95 eV"}, "conduction offset": {"bar": "missed, with a mean error in a change of 0.70 eV, against a bar of 0.35 and 1.42 for predicting no change", "least_change_taken_as_resolved": "0.95 eV"}}}, "warnings": ["Nothing tests how far the two crystals would react in time, or whether this interface could be grown. Other faces, endings or oxygen contents can give very different values."], "caution": "Some of these results are doubtful; see the notes after them.", "substrate": {"formula": "GeS", "space_group": "Pnma", "lattice_lengths_A": [10.519, 3.602, 4.409], "face": "(001)", "cells_in_the_ending": 1, "outer_planes_before_relaxing": "Ge, S₂ at 1.6 Å, Ge at 2.2 Å", "on_the_relaxed_bare_face": "each element's outermost atom lies at a depth of 0.0 Å for Ge and 1.2 Å for S", "hse06_gap_eV": 1.69, "r2scan_rvv10_gap_without_spin_orbit_coupling_eV": 1.3, "spin_orbit_coupling_included": true, "bare_ionisation_energy_eV": 5.13, "bare_electron_affinity_eV": 3.44}, "film": {"formula": "BaZrO3", "space_group": "Pm-3m", "lattice_lengths_A": [4.195, 4.195, 4.195], "face": "(110)", "cells_in_the_ending": 1, "outer_planes_before_relaxing": "O, BaZrO at 1.5 Å, O₂ at 3.0 Å (the cut goes through a plane of O₂, and leaves it partly filled, with O)", "on_the_relaxed_bare_face": "each element's outermost atom lies at a depth of 0.0 Å for O, 1.0 Å for Ba and 1.1 Å for Zr", "note": "The lattice lengths are the unstrained crystal's, and the bare levels the strained film's.", "hse06_gap_eV": 4.68, "r2scan_rvv10_gap_without_spin_orbit_coupling_eV": 3.74, "spin_orbit_coupling_included": true, "bare_ionisation_energy_eV": 6.98, "bare_electron_affinity_eV": 2.31}, "fit": "3 cells of BaZrO₃(110) on 2 of GeS(001), with [1-11] along [010], in 75.8 Å² and 185 atoms; the film is strained by +2.4% and −0.8% in the plane and −0.3% along its normal", "values": {"valence_offset_eV": -2.8, "conduction_offset_eV": 0.19, "work_of_separation_J_per_m2": 0.57, "shortest_distance_across_A": 1.9, "interface_dipole_eV": -0.95, "alignment": "straddling (type I), with the lower conduction edge in GeS and the higher valence edge in GeS"}, "standard_errors": {}, "definitions": {"valence_offset_eV": "The film's valence edge less the substrate's.", "conduction_offset_eV": "The film's conduction edge less the substrate's.", "work_of_separation_J_per_m2": "The energy to part the interface into two relaxed slabs, with the film still strained.", "shortest_distance_across_A": "The shortest distance between an atom of the substrate and one of the film.", "interface_dipole_eV": "How far joining raises the film's levels against the substrate's, from where a common vacuum level puts them."}, "search": ["the learned potential PET-MAD, with D3's dispersion, relaxed 32 placings, and has a work of separation of 0.55 J/m² for this one", "GeS ends, before relaxing and in one cell of its face, in Ge, S₂ at 1.6 Å, Ge at 2.2 Å", "BaZrO₃ ends, before relaxing and in one cell of its face, in O, BaZrO at 1.5 Å, O₂ at 3.0 Å (the cut goes through a plane of O₂, and leaves it partly filled, with O)"], "other_endings": [], "bonding": "shortest distance across 1.90 Å (O–Ge, the film's atom first); contacts within 1.17 times their covalent radii and 0.7 Å of both atoms' shortest: O–Ge 2.6 per nm² at 1.90–1.92 Å, Zr–S 1.3 per nm² at 2.85 Å, Ba–S 4.0 per nm² at 3.23–3.50 Å, Ba–Ge 1.3 per nm² at 3.71 Å", "structure": {"cell_A": [[7.204, 0.0, 0.0], [0.0, 10.519, 0.0], [0.0, 0.0, 57.6]], "symbols": "Ge S S Ge Ge S S Ge Ge S S Ge Ge S S Ge Ge S S Ge Ge S S Ge Ge S S Ge Ge S S Ge Ge S S Ge Ge S S Ge Ge S S Ge Ge S S Ge Ge S S Ge Ge S S Ge Ge S S Ge Ge S S Ge Ge S S Ge Ge S S Ge Ge S S Ge Ge S S Ge O Ba Zr O O O Ba Zr O O O Ba Zr O O O Ba Zr O O O Ba Zr O O O Ba Zr O O O Ba Zr O O O Ba Zr O O O Ba Zr O O O Ba Zr O O O Ba Zr O O O Ba Zr O O O Ba Zr O O O Ba Zr O O O Ba Zr O O O Ba Zr O O O Ba Zr O O O Ba Zr O O O Ba Zr O O O Ba Zr O O O Ba Zr O O", "substrate_atoms": 80, "positions_from_the_learned_potential_A": [[2.71, 0.47, 7.16], [0.91, 1.48, 8.43], [2.7, 8.92, 8.45], [0.9, 3.92, 8.92], [0.9, 9.25, 10.04], [2.7, 3.63, 10.5], [0.9, 6.89, 10.62], [2.71, 1.26, 11.23], [2.7, 6.58, 12.22], [0.91, 1.61, 12.81], [2.7, 8.92, 12.92], [0.9, 3.96, 13.47], [0.9, 9.22, 14.52], [2.7, 3.66, 15.07], [0.9, 6.85, 15.13], [2.7, 1.3, 15.68], [2.7, 6.56, 16.72], [0.9, 1.59, 17.27], [2.7, 8.92, 17.33], [0.9, 3.96, 17.88], [0.9, 9.22, 18.93], [2.7, 3.66, 19.48], [0.9, 6.85, 19.54], [2.7, 1.3, 20.09], [2.7, 6.56, 21.13], [0.9, 1.59, 21.68], [2.7, 8.92, 21.74], [0.9, 3.96, 22.29], [0.9, 9.22, 23.34], [2.7, 3.69, 23.93], [0.9, 6.9, 23.82], [2.69, 1.34, 24.53], [2.66, 6.5, 25.51], [0.88, 1.43, 26.16], [2.68, 8.91, 26.16], [0.48, 3.37, 27.48], [0.99, 9.13, 27.79], [2.74, 3.31, 28.46], [0.97, 6.67, 28.34], [2.45, 5.33, 29.59], [6.31, 0.47, 7.16], [4.51, 1.48, 8.43], [6.31, 8.92, 8.45], [4.5, 3.92, 8.92], [4.5, 9.25, 10.04], [6.3, 3.63, 10.5], [4.5, 6.89, 10.62], [6.31, 1.26, 11.23], [6.31, 6.58, 12.22], [4.51, 1.61, 12.81], [6.3, 8.92, 12.92], [4.5, 3.96, 13.47], [4.5, 9.22, 14.52], [6.3, 3.66, 15.07], [4.5, 6.85, 15.13], [6.3, 1.3, 15.68], [6.3, 6.56, 16.72], [4.5, 1.59, 17.27], [6.3, 8.92, 17.33], [4.5, 3.96, 17.88], [4.5, 9.22, 18.93], [6.3, 3.66, 19.48], [4.5, 6.85, 19.54], [6.3, 1.3, 20.09], [6.3, 6.56, 21.13], [4.5, 1.59, 21.68], [6.3, 8.92, 21.74], [4.5, 3.96, 22.29], [4.5, 9.22, 23.34], [6.3, 3.65, 23.91], [4.51, 6.87, 23.98], [6.29, 1.26, 24.52], [6.35, 6.49, 25.51], [4.49, 1.4, 26.13], [6.42, 8.86, 26.22], [4.87, 3.39, 27.41], [4.53, 8.96, 27.75], [6.21, 2.17, 29.11], [4.4, 6.65, 27.7], [6.03, 5.84, 29.14], [3.49, 0.66, 50.44], [5.67, 10.13, 49.46], [2.19, 10.26, 49.36], [0.7, 1.28, 49.46], [0.68, 9.13, 48.09], [3.05, 0.36, 47.71], [0.82, 1.38, 46.41], [6.85, 8.4, 46.46], [5.62, 10.12, 46.46], [3.22, 0.49, 44.97], [0.82, 9.26, 44.97], [5.62, 10.14, 43.49], [2.02, 10.14, 43.49], [0.82, 1.37, 43.49], [0.82, 9.26, 42.01], [3.22, 0.49, 42.01], [0.82, 1.37, 40.53], [6.82, 8.38, 40.53], [5.62, 10.14, 40.53], [3.22, 0.49, 39.06], [0.82, 9.26, 39.06], [5.62, 10.14, 37.58], [2.02, 10.14, 37.58], [0.82, 1.37, 37.58], [0.82, 9.26, 36.1], [3.22, 0.49, 36.1], [0.81, 1.39, 34.62], [6.81, 8.44, 34.64], [5.6, 10.12, 34.7], [3.06, 0.37, 33.38], [0.63, 9.19, 32.98], [5.71, 10.19, 31.19], [2.18, 10.26, 31.74], [0.84, 1.37, 31.7], [3.49, 0.57, 30.64], [5.89, 7.67, 50.44], [0.86, 6.63, 49.46], [4.59, 6.76, 49.36], [3.1, 8.29, 49.46], [3.08, 5.63, 48.09], [5.45, 7.38, 47.71], [3.22, 8.39, 46.41], [2.05, 4.89, 46.46], [0.81, 6.62, 46.46], [5.62, 7.51, 44.97], [3.22, 5.75, 44.97], [0.82, 6.63, 43.49], [4.42, 6.63, 43.49], [3.22, 8.38, 43.49], [3.22, 5.75, 42.01], [5.62, 7.51, 42.01], [3.22, 8.38, 40.53], [2.02, 4.88, 40.53], [0.82, 6.63, 40.53], [5.62, 7.51, 39.06], [3.22, 5.75, 39.06], [0.82, 6.63, 37.58], [4.42, 6.63, 37.58], [3.22, 8.38, 37.58], [3.22, 5.75, 36.1], [5.62, 7.51, 36.1], [3.23, 8.43, 34.71], [2.02, 4.85, 34.64], [0.81, 6.63, 34.62], [5.49, 7.42, 33.26], [3.09, 5.65, 33.04], [0.75, 6.73, 31.9], [4.39, 6.67, 31.8], [3.11, 8.29, 31.71], [5.77, 7.24, 30.38], [1.09, 4.16, 50.44], [3.26, 3.12, 49.46], [6.99, 3.25, 49.36], [5.5, 4.78, 49.46], [5.49, 2.12, 48.09], [0.65, 3.87, 47.71], [5.62, 4.88, 46.41], [4.45, 1.38, 46.46], [3.22, 3.11, 46.46], [0.82, 4.0, 44.97], [5.62, 2.25, 44.97], [3.22, 3.12, 43.49], [6.82, 3.12, 43.49], [5.62, 4.88, 43.49], [5.62, 2.25, 42.01], [0.82, 4.0, 42.01], [5.62, 4.88, 40.53], [4.42, 1.37, 40.53], [3.22, 3.12, 40.53], [0.82, 4.0, 39.06], [5.62, 2.25, 39.06], [3.22, 3.12, 37.58], [6.82, 3.12, 37.58], [5.62, 4.88, 37.58], [5.62, 2.25, 36.1], [0.82, 4.0, 36.1], [5.63, 4.88, 34.66], [4.47, 1.37, 34.61], [3.24, 3.12, 34.6], [0.69, 3.89, 33.3], [5.56, 2.07, 32.95], [3.33, 2.99, 31.67], [6.95, 3.24, 31.64], [5.53, 4.75, 31.83], [1.12, 4.4, 30.61]], "relaxed_positions_A": [[2.71, 0.47, 7.16], [0.91, 1.48, 8.43], [2.7, 8.92, 8.45], [0.9, 3.92, 8.92], [0.9, 9.25, 10.04], [2.7, 3.63, 10.5], [0.9, 6.89, 10.62], [2.71, 1.26, 11.23], [2.7, 6.58, 12.22], [0.91, 1.61, 12.81], [2.7, 8.92, 12.92], [0.9, 3.96, 13.47], [0.9, 9.22, 14.52], [2.7, 3.66, 15.07], [0.9, 6.85, 15.13], [2.7, 1.3, 15.68], [2.7, 6.56, 16.72], [0.9, 1.59, 17.27], [2.7, 8.92, 17.33], [0.9, 3.96, 17.88], [0.9, 9.22, 18.93], [2.7, 3.66, 19.48], [0.9, 6.85, 19.54], [2.7, 1.3, 20.09], [2.7, 6.56, 21.13], [0.9, 1.59, 21.68], [2.7, 8.92, 21.74], [0.9, 3.96, 22.29], [0.9, 9.22, 23.34], [2.7, 3.68, 23.92], [0.89, 6.89, 23.82], [2.68, 1.34, 24.53], [2.62, 6.5, 25.48], [0.85, 1.45, 26.17], [2.69, 8.94, 26.13], [0.45, 3.37, 27.52], [0.96, 9.22, 27.7], [2.73, 3.33, 28.42], [0.96, 6.74, 28.41], [2.45, 5.34, 29.57], [6.31, 0.47, 7.16], [4.51, 1.48, 8.43], [6.31, 8.92, 8.45], [4.5, 3.92, 8.92], [4.5, 9.25, 10.04], [6.3, 3.63, 10.5], [4.5, 6.89, 10.62], [6.31, 1.26, 11.23], [6.31, 6.58, 12.22], [4.51, 1.61, 12.81], [6.3, 8.92, 12.92], [4.5, 3.96, 13.47], [4.5, 9.22, 14.52], [6.3, 3.66, 15.07], [4.5, 6.85, 15.13], [6.3, 1.3, 15.68], [6.3, 6.56, 16.72], [4.5, 1.59, 17.27], [6.3, 8.92, 17.33], [4.5, 3.96, 17.88], [4.5, 9.22, 18.93], [6.3, 3.66, 19.48], [4.5, 6.85, 19.54], [6.3, 1.3, 20.09], [6.3, 6.56, 21.13], [4.5, 1.59, 21.68], [6.3, 8.92, 21.74], [4.5, 3.96, 22.29], [4.5, 9.22, 23.34], [6.3, 3.64, 23.91], [4.49, 6.85, 23.99], [6.28, 1.27, 24.51], [6.33, 6.46, 25.52], [4.49, 1.41, 26.13], [6.4, 8.88, 26.14], [4.88, 3.38, 27.4], [4.54, 8.95, 27.71], [6.19, 2.18, 29.13], [4.42, 6.64, 27.68], [6.03, 5.87, 29.15], [3.51, 0.67, 50.45], [5.68, 10.15, 49.47], [2.21, 10.27, 49.37], [0.72, 1.29, 49.47], [0.7, 9.15, 48.1], [3.07, 0.38, 47.73], [0.84, 1.39, 46.42], [6.87, 8.41, 46.47], [5.63, 10.14, 46.47], [3.24, 0.51, 44.98], [0.83, 9.27, 44.98], [5.64, 10.15, 43.5], [2.04, 10.15, 43.5], [0.83, 1.38, 43.5], [0.83, 9.27, 42.02], [3.24, 0.51, 42.02], [0.83, 1.38, 40.55], [6.84, 8.39, 40.55], [5.64, 10.15, 40.55], [3.24, 0.51, 39.07], [0.83, 9.27, 39.07], [5.64, 10.15, 37.59], [2.04, 10.15, 37.59], [0.83, 1.38, 37.59], [0.83, 9.27, 36.11], [3.24, 0.51, 36.11], [0.82, 1.4, 34.62], [6.83, 8.45, 34.63], [5.62, 10.14, 34.75], [3.06, 0.39, 33.41], [0.63, 9.2, 32.97], [5.74, 10.13, 31.02], [2.19, 10.26, 31.77], [0.86, 1.39, 31.71], [3.52, 0.57, 30.67], [5.91, 7.68, 50.45], [0.88, 6.64, 49.47], [4.61, 6.77, 49.37], [3.12, 8.3, 49.47], [3.1, 5.64, 48.1], [5.47, 7.39, 47.73], [3.24, 8.4, 46.42], [2.06, 4.9, 46.47], [0.83, 6.63, 46.47], [5.64, 7.52, 44.98], [3.24, 5.76, 44.98], [0.83, 6.64, 43.5], [4.44, 6.64, 43.5], [3.24, 8.39, 43.5], [3.24, 5.76, 42.02], [5.64, 7.52, 42.02], [3.24, 8.39, 40.55], [2.04, 4.89, 40.55], [0.83, 6.64, 40.55], [5.64, 7.52, 39.07], [3.24, 5.76, 39.07], [0.83, 6.64, 37.59], [4.44, 6.64, 37.59], [3.24, 8.39, 37.59], [3.24, 5.76, 36.11], [5.64, 7.52, 36.11], [3.24, 8.43, 34.72], [2.05, 4.87, 34.65], [0.84, 6.65, 34.64], [5.51, 7.41, 33.29], [3.1, 5.65, 33.05], [0.78, 6.73, 31.91], [4.41, 6.68, 31.82], [3.13, 8.3, 31.75], [5.77, 7.28, 30.4], [1.1, 4.18, 50.45], [3.28, 3.13, 49.47], [7.01, 3.26, 49.37], [5.52, 4.79, 49.47], [5.5, 2.13, 48.1], [0.67, 3.88, 47.73], [5.64, 4.89, 46.42], [4.47, 1.4, 46.47], [3.23, 3.12, 46.47], [0.83, 4.01, 44.98], [5.64, 2.26, 44.98], [3.24, 3.14, 43.5], [6.84, 3.14, 43.5], [5.64, 4.89, 43.5], [5.64, 2.26, 42.02], [0.83, 4.01, 42.02], [5.64, 4.89, 40.55], [4.44, 1.38, 40.55], [3.24, 3.14, 40.55], [0.83, 4.01, 39.07], [5.64, 2.26, 39.07], [3.24, 3.14, 37.59], [6.84, 3.14, 37.59], [5.64, 4.89, 37.59], [5.64, 2.26, 36.11], [0.83, 4.01, 36.11], [5.65, 4.87, 34.66], [4.48, 1.37, 34.61], [3.26, 3.13, 34.63], [0.71, 3.91, 33.3], [5.58, 2.11, 32.97], [3.36, 3.0, 31.65], [6.98, 3.24, 31.66], [5.54, 4.77, 31.85], [1.13, 4.4, 30.6]], "largest_force_eV_per_A": 0.056}, "notes_on_the_results": {"warnings": ["BaZrO₃'s bare levels, and so the dipole, are those of its partly filled plane, and may be far from a real surface's. So may the line-up, where the crystals hardly bond.", "The joined cell has rearranged, moving an atom of S in GeS by 1.7 Å, and another search could end elsewhere."]}, "run_times": ["structure search with the learned potential PET-MAD and D3 (185 atoms): 535 s on 16 vCPUs (Intel Xeon).", "r²SCAN+rVV10 potentials and edges of a bulk crystal in our DFT code, 2 runs (5 to 8 atoms): 5 to 6 s each on 16 vCPUs (AMD EPYC, Intel Xeon).", "HSE06 band edges of a bulk crystal in our DFT code, 2 runs (5 to 8 atoms): 5 to 6 s each on 16 vCPUs (AMD EPYC).", "r²SCAN+rVV10 relaxation of a slab in our DFT code, 3 runs (80 to 185 atoms): 134 to 1,004 s each on 16 vCPUs (Intel Xeon).", "r²SCAN+rVV10 single point of a slab in our DFT code, 3 runs (80 to 185 atoms): 65 to 476 s each on 16 vCPUs (Intel Xeon)."]}